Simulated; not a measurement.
{"reaction": "ZrCl4 + AlH3 → ZrHCl3 + AlH2Cl", "what": "Exchange of ligands in the gas: Cl on Zr changes places with H on the Al of AlH3.", "about": "One reaction of two uncharged molecules in the gas. The first is a precursor for atomic layer or chemical vapour deposition, a fragment of one or the product of its earlier exchanges, and the other a co-reactant, etchant, by-product or radical that it may meet. Such reactions run where doses overlap, and are only analogues of those on a surface. The reaction was listed by rule, so the same pair may react faster in another way, and its molecules may never have been made. Each is taken as a monomer, though some, such as BH3 and many of Al's, dimerise. Formulas show which atoms are joined, and no multiple bonds.", "method": {"program": "PySCF 2.15.1, in Gaussian basis sets with density fitting. Elements beyond Kr have scalar-relativistic core potentials, and lighter ones no relativity.", "search": "The learned potential OrbMol-v2 searched each molecule's shapes, conformers and spins. It sought the path from random guesses with the bonds half made, and by drawing the free molecules together, and followed each saddle down on both sides. Isomers of one complex are taken to interconvert freely.", "structures": "The lowest few forms of each molecule and the lowest path's saddles were relaxed in ωB97X-D3(BJ), in def2-TZVP with def2-SVP on C and H. So were that path's intermediates, and the reactants' complex and the deepest one where the potential binds them by over 34 kJ/mol, in one whole spin. That functional also gave the harmonic vibrations (by finite differences), the dipoles, the Mayer bond orders and the Hirshfeld charges, whose free atoms are spherical, spin-restricted Hartree–Fock ones.", "energies": "Single points on those structures in def2-TZVPD, with no counterpoise correction. ωB97M-V is the main method, and each molecule has the spin that is lowest in it. Open shells are unrestricted, and so is a singlet saddle, pair's complex or molecule with a partly filled d shell, where ωB97X-D3(BJ) finds that lower. Those states were tested for stability only in that functional, from which the others start. The d⁰ molecules of Cr, Ru and Os were tested too, unless a doubt says otherwise, but are taken as open shells only where all four functionals prefer that by 8 kJ/mol or more, since exact exchange favours it. Other singlet molecules are restricted and untested. r²SCAN has no exact exchange, and usually puts barriers too low. Spin–orbit coupling is left out, but for the levels of free O, OH and halogen atoms, which are from separate first-order PBE0 runs in our DFT code.", "CCSD(T)": "On restricted Hartree–Fock orbitals with a frozen core, in def2-TZVPP, plus MP2's change on going to def2-QZVPP. It isn't extrapolated to a complete basis. Transition metals' outer s and p shells, and the d shells of Ga to Br and In to I, are correlated in these valence bases with no counterpoise correction, which overbinds their saddles and complexes (by up to 26 kJ/mol, or 39%, in a few tests in MP2).", "thermal_terms": "Ideal gases at 1 bar, of rigid rotors with unscaled harmonic vibrations, each in one conformer. The entropy of modes under about 100 cm⁻¹ is damped by Grimme's formula. All the methods share these terms.", "rates": "Transition-state theory from the free reactants over each saddle, with Eckart's tunnelling. That is in series with their meeting, as hard spheres 5 Å across, and with the products' parting, by detailed balance with such a meeting (or for a single product, with its falling apart at kT/h). They're forward rates, in the limit of high pressure, with any complex in a steady state. An error of 10 kJ/mol changes one eightfold at 300 °C. The shared entropies' error can be tenfold too, and isn't in the spread."}, "known_errors": ["Against measurements on small molecules, ωB97M-V missed three of our five marks. Its reaction enthalpies are off by 7 kJ/mol on average (8%) in 27 cases with no transition metal, which passed, and by 20 (24%) in 14 with one, which missed. Its 16 rates of abstraction are off threefold on average, which passed. Its 12 other rates are off twentyfold, and their changes between like cases by 106%, which missed. The worst are its only two of transition metals: Ti(NMe2)4 with NH3 is ten million times too slow, for no known reason, and Fe(CO)4 with H2, which changes spin, 20,000 times too fast. Its 20 activation energies are off by 7 kJ/mol (42%), which missed. In that order CCSD(T), which lacks that Ti case, is off by 6%, 16%, elevenfold, eightfold and 21%. Four more cases have no calculated rate. Nearly all the rates are of silanes and germanes, and none is of Mo, W, Ru, Rh or Ir, nor of an exchange between centres, a silylation, an addition to an oxo or a transfer of O.", "In 47 random cases with a rate, most of them small, a separate search from other random starts gave one over ten times higher in 1 (2%), by 300,000 times, and over ten times lower in 2.", "DFT refines only the potential's lowest saddle for a stage, unless that fails. "], "molecules": {"ZrCl4": {"spin": "singlet", "reacting_bonds": ["Zr–Cl 2.31 Å, order 1.12"], "charges_e": ["Zr +0.63"], "dipole_D": 0.01, "symmetry_number": 12}, "AlH3": {"spin": "singlet", "reacting_bonds": ["Al–H 1.59 Å, order 0.95"], "charges_e": ["Al +0.49"], "dipole_D": 0.0, "symmetry_number": 6}, "ZrHCl3": {"spin": "singlet", "reacting_bonds": ["Zr–H 1.82 Å, order 0.98"], "charges_e": ["Zr +0.64"], "dipole_D": 0.07, "symmetry_number": 3}, "AlH2Cl": {"spin": "singlet", "reacting_bonds": ["Al–Cl 2.10 Å, order 1.18"], "charges_e": ["Al +0.52"], "dipole_D": 1.3, "symmetry_number": 2}}, "reaction_enthalpy_at_298_K_kJ_mol": {"ωB97M-V": 31.6, "PW6B95-D3(BJ)": 37.6, "PBE0-D3(BJ)": 38.1, "r²SCAN-D4": 39.7, "CCSD(T)": 37.7, "range": "8.1 kJ/mol, 22% of their mean size", "signs": "agree"}, "of_which_zero_point_kJ_mol": 2.2, "reaction_entropy_at_298_K_J_mol_K": 27.7, "ωB97M-V_reaction_free_energy_at_1_bar_kJ_mol": {"100 °C": 21.1, "200 °C": 18.0, "300 °C": 14.8, "400 °C": 11.6}, "paths": [{"whole_spin": "singlet", "tries": 64, "path": "The lowest found. A lower one may exist.", "stages": [{"no_barrier": "On the potential the free reactants can fall together into an intermediate with both the old and the new bonds with no barrier. ωB97X-D3(BJ) single points at 23 places on that approach, from +0 to -121 kJ/mol over those molecules in their lowest spins, show none over 4 kJ/mol, though one between two of them wouldn't show, and that functional and basis tend to bind more than ωB97M-V does."}, {"no_barrier": "On the potential the free products can fall together into an intermediate with both the old and the new bonds with no barrier. ωB97X-D3(BJ) single points at 22 places on that approach, from +0 to -163 kJ/mol over those molecules in their lowest spins, show none over 4 kJ/mol, though one between two of them wouldn't show, and that functional and basis tend to bind more than ωB97M-V does."}], "lowest_complexes_found": [{"what": "an intermediate with both the old and the new bonds", "enthalpy_over_the_free_reactants_at_298_K_kJ_mol": {"ωB97M-V": -101.5, "PW6B95-D3(BJ)": -111.2, "PBE0-D3(BJ)": -107.6, "r²SCAN-D4": -104.4, "range": "9.7 kJ/mol, 9% of their mean size", "signs": "agree"}, "entropy_at_298_K_J_mol_K": -142.8, "parting": ["Zr–Cl 2.70 Å, order 0.38", "Al–H 1.66 Å, order 0.60"], "forming": ["Zr–H 2.11 Å, order 0.34", "Al–Cl 2.20 Å, order 0.85"], "other_bonds_between_the_two": ["Zr–Al 2.74 Å, order 0.40", "Zr–H 2.11 Å, order 0.34"], "charge_on_the_first_reactants_atoms_e": -0.1}]}], "rates": {"no_saddle": "The methods enter only by the reaction's free energy, so their agreement says nothing of the rate's error.", "°C": [100, 200, 300, 400], "log10_rate_constant_cm3_per_molecule_and_s": {"ωB97M-V": [-12.4, -11.4, -10.8, -10.3], "PW6B95-D3(BJ)": [-13.3, -12.1, -11.3, -10.8], "PBE0-D3(BJ)": [-13.4, -12.1, -11.3, -10.8], "r²SCAN-D4": [-13.6, -12.3, -11.5, -10.9], "CCSD(T)": [-13.3, -12.1, -11.3, -10.8], "range": [1.2, 0.9, 0.7, 0.6]}, "ωB97M-V_log10_chance_per_collision": [-3.1, -2.1, -1.5, -1.1], "ωB97M-V_limited_at_300_°C_by": "the products' parting, so this is only a ceiling, and the need to line up can make the real rate far lower"}, "run_times": ["search over shapes, conformers and spins, with the learned potential OrbMol-v2, 4 runs (4 to 5 atoms): 13 to 15 s each on 4 vCPUs (Intel Xeon).", "ωB97X-D3(BJ) relaxations and vibrations, and single points in four functionals, in PySCF, 2 runs (5 atoms): 91 to 164 s each on 8 vCPUs (AMD EPYC).", "ωB97X-D3(BJ) relaxations and vibrations, and single points in four functionals, in PySCF, 2 runs (4 atoms): 15 to 25 s each on 4 vCPUs (AMD EPYC).", "search for a reaction's path, with the learned potential OrbMol-v2 (9 atoms): 99 s on 16 vCPUs (Intel Xeon).", "ωB97X-D3(BJ) single points along a path, in PySCF, 2 runs (9 atoms): 195 to 211 s each on 8 vCPUs (AMD EPYC).", "ωB97X-D3(BJ) relaxation of a complex, its vibrations, and single points in four functionals, in PySCF (9 atoms): 376 s on 8 vCPUs (AMD EPYC).", "CCSD(T) in a triple-zeta basis, and MP2 in that and a quadruple-zeta one, in PySCF, 2 runs (5 atoms): 118 to 273 s each on 8 vCPUs (AMD EPYC).", "CCSD(T) in a triple-zeta basis, and MP2 in that and a quadruple-zeta one, in PySCF, 2 runs (4 atoms): 7 to 17 s each on 4 vCPUs (AMD EPYC)."]}